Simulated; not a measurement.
{"what": "One H atom of 25 eV hits a monolayer of WSe₂, along the normal, as an ion from a plasma would", "aimed_at": "a point 0.1 Å from the highest W atom", "series": "Other records change one of the energy, the projectile, the angle, the aim and the surface.", "method": "Born–Oppenheimer dynamics on r²SCAN forces from plane-wave PAW DFT in VASP, at a cutoff of 400 eV, with the PAW files Se_GW, W_sv_GW and H_GW, the Γ point, Gaussian smearing of 0.08 eV and no dipole correction. Our script moved the atoms by velocity Verlet, with a varying time step. The slab was relaxed in r²SCAN, to forces of 0.03 eV/Å, and starts at rest, with no thermal or zero-point motion. The H arrives as a neutral atom with 25 eV far from the surface, and stands for an ion that has been neutralised on its way in. It starts spin-polarised, and the total spin is free to change. Atoms over 6.8 Å to the side of the first contact have a weak friction, which takes up what would have spread sideways, unless the projectile has touched them or they're off their sites. Spin-polarised states are tried as atoms come loose. They're also tried every 70 steps while a bond is broken. If a trial's state is lower, and the atom or group that gains the moment is loose, that gets the difference back as motion, having been pulled back by too high a state. Otherwise the difference is lost. Whatever comes clear of the slab is taken out of the cell, and its energy is corrected for the rest of its way by calculating it and the slab apart. The run ends 60 fs after the last atom had 1 eV or was on its way out, or at a limit of time or steps. It goes on for up to 510 fs after the hardest collision while a halogen, or a projectile heavier than He, is driven in and most of the energy is potential, since it may then rebound. If a bond has changed, or the slab has gained or lost an atom, it's then relaxed with its back held, which is a sudden quench.", "surface": "The sheet has the bulk crystal's lattice, and hangs free. For this impact it was repeated sideways, to 1.94 times the area. The cell is W₃₁Se₆₂, over 292 Å², and 3.3 Å thick.", "known_errors": "This is one trajectory, and no yield or mean. The first collision changes smoothly with the aim and the energy, but what leaves and what damage stays can change wholly with a shift of a few tenths of an Å, as a real surface's vibrations would bring. The surface is undamaged, where one under a plasma is soon disordered. The electrons stay in their ground state, so an ion's neutralisation energy and any heating of the electrons are left out. Along the part of its path that lies no more than 1 Å outside the slab, Lindhard and Scharff's formula puts the projectile's loss to them at 1.1 eV (4% of its energy), which is only a rough guide for so slow an atom, and ignores the slab's gap, which should lessen it. The usual cells' sizes and frictions were tested with the learned potential NEP89 and a ZBL repulsion, on 780 impacts of Ar at 25 to 75 eV on 13 surfaces, against cells of about 800 to 1,500 atoms, which for the amorphous ones were wider but no deeper. The projectile's fate was the same in 97%, and the energy that it kept differed by a mean 0.4% of the impact's. Where either cell lost an atom off its top, both lost as many in about 70%. The counts of broken bonds differed by 28% of their mean. The sheet has no substrate, which would stiffen it, and could catch or send back what passes through. This sort of impact hasn't been checked against measurements.", "depths": "Depths count down from the host's top, which is the highest atom of its own elements in the slab at rest, outside any loose molecule, and are negative above that. Bonds are judged by distance.", "first_atoms_near_the_line_of_flight_in_r²SCAN": [{"atom": "Se", "depth_Å": 0.0, "off_the_line_by_Å": 1.84, "bonded_to": "3 W", "its_shortest_bond_Å": 2.53, "Bader_charge_e": -0.57}, {"atom": "Se", "depth_Å": 0.0, "off_the_line_by_Å": 1.87, "bonded_to": "3 W", "its_shortest_bond_Å": 2.53, "Bader_charge_e": -0.57}, {"atom": "W", "depth_Å": 1.67, "off_the_line_by_Å": 0.1, "bonded_to": "6 Se", "its_shortest_bond_Å": 2.53, "Bader_charge_e": 1.13}, {"atom": "Se", "depth_Å": 3.33, "off_the_line_by_Å": 1.84, "bonded_to": "3 W", "its_shortest_bond_Å": 2.53, "Bader_charge_e": -0.57}], "outcome_in_r²SCAN": "The H is reflected, and keeps 24.46 eV (97.9% of its energy). Nothing else leaves within 76 fs. No bond is left broken or new.", "the_trajectory_in_r²SCAN": {"fs": 76, "steps": 108, "the_projectile's_greatest_depth_Å": 0.85, "its_closest_approaches_Å": {"Se": 1.67, "W": 0.82}, "what_came_clear": [{"what": "H", "through": "the top", "clear_after_fs": 12, "kinetic_energy_far_away_eV": 24.46, "degrees_from_the_normal": 16, "turned_by_degrees": 164, "cost_of_the_rest_of_its_way_when_taken_out_eV": 0.04}], "greatest_kinetic_energy_of_one_of_the_slab's_atoms_eV": {"Se": {"in_the_trajectory": 0.07, "from_a_head-on_collision_of_two_free_atoms": 1.24}, "W": {"in_the_trajectory": 0.54, "from_a_head-on_collision_of_two_free_atoms": 0.54}}, "where_the_energy_is_at_the_end_eV": {"the_motion_of_all_that_left": 24.46, "the_motion_of_all_that_stayed": 0.3, "potential_energy": 0.26, "taken_up_by_friction": 0.0, "lost_in_changes_of_electronic_state": 0.0, "lost_by_the_total's_error": -0.03}, "some_steps": {"columns": ["fs", "the projectile's depth, Å", "its kinetic energy, eV", "its nearest atom, Å", "the slab's kinetic energy, eV", "the potential energy, eV"], "rows": [[0.1, -2.56, 25.07, "Se 3.15", 0.0, -0.07], [1.0, -1.93, 25.08, "Se 2.67", 0.0, -0.08], [1.9, -1.3, 24.92, "Se 2.25", 0.0, 0.07], [2.9, -0.67, 24.45, "Se 1.96", 0.0, 0.53], [3.8, -0.04, 24.47, "W 1.71", 0.0, 0.51], [4.7, 0.58, 18.06, "W 1.09", 0.0, 6.84], [5.4, 0.85, 0.47, "W 0.82", 0.12, 24.67], [6.5, 0.47, 21.02, "W 1.23", 0.5, 3.47], [7.4, -0.14, 23.91, "Se 1.67", 0.54, 0.59], [8.3, -0.75, 24.23, "Se 1.76", 0.55, 0.26], [10.2, -1.96, 24.57, "Se 2.47", 0.54, -0.08], [11.1, -2.57, 24.53, "Se 2.96", 0.53, -0.04], [51.7, null, null, null, 0.25, 0.31]]}}, "the_hardest_collision": {"about": "The step with the greatest force on the projectile, before anything had left. Its potential energy counts from the slab at rest and the projectile far away, and is a single point in each method on r²SCAN's structures.", "fs": 5.4, "depth_Å": 0.85, "nearest_atom": "W", "distance_Å": 0.82, "r²SCAN_force_eV_per_Å": 117.4, "the_projectile's_kinetic_energy_eV": 0.47, "potential_energy_eV": {"r²SCAN": 24.67, "r²SCAN+rVV10": 24.65, "PBEsol": 24.63, "RPBE": 25.13}, "the_methods'_spread": "0.50 eV, which is 2% of the impact's energy"}, "starting_structure": {"about": "36 atoms at and beneath the first contact, relaxed in r²SCAN. All places are in Cartesian Å, with x and y from the aim, and z from the host's top. The line of flight crosses x = y = 0 at z = -1.67.", "cell": [[11.55, -14.289, 0.0], [6.6, 17.147, 0.0], [0.0, 0.0, 17.3]], "r²SCAN_gap_on_these_k-points_eV": 2.23, "atoms": ["Se 1.56 -0.99 0.00", "Se -0.09 1.87 0.00", "Se -1.74 -0.99 0.00", "Se 3.21 1.87 0.00", "Se -0.09 -3.84 0.00", "Se -3.39 1.87 0.00", "Se 4.86 -0.99 0.00", "Se 1.56 4.73 0.00", "Se 3.21 -3.84 0.00", "Se -1.74 4.73 0.00", "Se -3.39 -3.84 0.00", "Se -5.04 -0.99 0.00", "W -0.09 -0.03 -1.67", "W 3.21 -0.03 -1.67", "W 1.56 2.82 -1.67", "W 1.56 -2.89 -1.67", "W -1.74 2.82 -1.67", "W -1.74 -2.89 -1.67", "W -3.39 -0.03 -1.67", "W 4.86 2.82 -1.67", "W 4.86 -2.89 -1.67", "W -0.09 5.68 -1.67", "W -0.09 -5.75 -1.67", "W -5.04 2.82 -1.67", "Se 1.56 -0.99 -3.33", "Se -0.09 1.87 -3.33", "Se -1.74 -0.99 -3.33", "Se 3.21 1.87 -3.33", "Se -0.09 -3.84 -3.33", "Se -3.39 1.87 -3.33", "Se 4.86 -0.99 -3.33", "Se 1.56 4.73 -3.33", "Se 3.21 -3.84 -3.33", "Se -1.74 4.73 -3.33", "Se -3.39 -3.84 -3.33", "Se -5.04 -0.99 -3.33"]}, "run_times": ["r²SCAN relaxation in VASP (93 atoms): 1,131 s on 32 vCPUs (AMD EPYC).", "single points of a free atom or molecule in VASP, in several spin states (r²SCAN) (1 atoms): 30 s on 16 vCPUs (AMD EPYC).", "a leg of a r²SCAN trajectory in VASP, 3 runs (94 atoms): 3,315 to 7,412 s each on 32 vCPUs (AMD EPYC, Intel Xeon).", "single points in VASP (r²SCAN, r²SCAN+rVV10, PBEsol, RPBE), 2 runs (93 to 94 atoms): 369 to 775 s each on 32 vCPUs (AMD EPYC, Intel Xeon).", "single points of a free atom or molecule in VASP, in several spin states (r²SCAN, r²SCAN+rVV10, PBEsol, RPBE) (1 atoms): 65 s on 16 vCPUs (AMD EPYC).", "r²SCAN single point in VASP, with Bader's charges by critic2 (93 atoms): 375 s on 32 vCPUs (Intel Xeon)."]}